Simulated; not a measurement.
{"property": "local vibrational modes of a defect", "host": "wurtzite AlN", "formula": "AlN", "defect": "an interstitial N paired with an interstitial N", "symbol": "N_i–N_i", "charge": "0", "space_group_of_the_host": "P6_3mc", "series": ["Local modes of an interstitial N paired with another defect, in wurtzite AlN", "Local modes of N_i–N_i in wurtzite AlN, by charge", "Local modes of N_i–N_i(0) across hosts"], "method": "Every value is calculated by DFT, and not measured, in the plane-wave PAW program VASP 6.6.1, and is in the meta-GGA r²SCAN unless it's under another method's name. The cell has 72 sites, on the lattice of r²SCAN in our DFT code, with one mean-value k-point, a cutoff of 500 eV and the PAW files Al and N_GW_new. Each run began with a rough one in PBEsol. The form and spin that it starts from were the lowest at this charge in HSE06, in a search of many sites, shapes and spins in our DFT code, on an earlier build, in which this charge is stable for some Fermi levels. That leaves out states whose carrier spreads into the host's bands. Such a search misses a lower form in about 4% of cases. r²SCAN relaxed that start, and moved each light atom (N#2 and N#1) by ±0.02 Å along three axes. The other force constants began as the perfect supercell's in r²SCAN, with guessed springs for new bonds. Those that a local mode needs were then calculated, by further moves along it, until at least 95% of it lay along calculated moves. That analysis is by our own code. To compare methods, the screened hybrid HSE06 and the GGAs PBEsol and RPBE were each set to relax the defect in that cell, and to move it there along the highest of those modes, up to three (only the highest of a degenerate set), allowing for a small change in their shape. All keep that one lattice. Each method's own would change its values. There is no dispersion term, spin–orbit coupling, temperature or zero-point expansion of the lattice.", "lab_check": "For modes of heavier atoms, r²SCAN passed a check against 45 measured lines in semiconductors, with none in an oxide. It found no mode for one. Its harmonic values of the rest were 2.0% off on average and 9% at worst, and its changes between defects in one host were 8% off, with the right sign in 269 of the 270 that were over 3%. HSE06 was about 2% off, and PBEsol and RPBE 3 to 4% too low. Over both H and heavier atoms, 45 isotope shifts were 4.6% off. Most of the measured lines were read in abstracts, reviews and tables, and no mode in a gap of the host's bands was among them.", "known_error": "In 95 defects in oxides, nitrides and other crystals with wide gaps, a cell of about twice this size changed local modes by 0.5% on average and 2.6% at most, but for one that relaxed otherwise. A 2×2×2 k-mesh changed those of about 120 defects by 0.2% on average and 3% at most. Harder PAW files at 950 eV changed 115 defects' modes by 0.5% on average and 7% at most. Moving every atom changed three defects' by at most 0.2%. A mode near a band's edge can count as local in one cell and not in another, and one can be missed if it's weakly localised, above all in a gap, or if it lies mostly on a displaced neighbour. Under 1,000 cm⁻¹ HSE06's values, which come from its forces, are now and then rough. ", "definitions": "A local mode here lies outside the perfect crystal's phonon bands (over 1% above their top, or in a gap and 2.5% clear of them), and has at least 30% of its kinetic energy on the light atoms and their neighbours. The defect's other atoms may have modes of their own, which are given apart, and only where they were calculated and lie over 2% above the bands. The point group is that of the atoms within about 3 Å of the defect, to 0.05 Å. Modes that it makes degenerate are given as one, at their mean, since the cell's shape and its k-points can split them, and can lower the point group too. Wavenumbers are harmonic unless they're called anharmonic, and are for each element's commonest isotope. Whether a mode shows in infrared absorption or Raman scattering isn't calculated. A light atom's force constants and own wavenumbers are with every other atom held, along its three principal axes, and aren't lines of a spectrum. Its quartiles are those of the wavenumbers among which its kinetic energy along that axis is shared once all atoms move. Inside the host's bands these are rough, since they rest mostly on the perfect crystal's force constants, and are no sharp lines. A small v is a vacancy.", "structure_in_r²SCAN": {"shape": "One N lies between the sites, with 1 N at 1.25 Å and 3 Al at 1.87 to 2.29 Å. One N lies 0.86 Å from a 4-fold site of N, with 2 N at 1.25 to 1.39 Å and 3 Al at 1.81 to 2.30 Å. Those two atoms are 1.25 Å apart. Of the host's other atoms, these have drawn apart: N–Al from 1.89 to 2.98 Å.", "point_group": "C1", "atoms_Å": {"N#1": "0.000 0.000 0.000", "N#2": "0.676 -0.228 1.029", "N#3": "1.184 -1.522 0.994", "Al#4": "1.063 1.317 1.894", "Al#5": "1.062 -1.133 -1.045", "Al#6": "-0.457 1.700 -0.707", "Al#7": "-0.517 -2.024 1.713", "Al#8": "-1.917 -0.963 -0.809"}, "largest_force_left_eV/Å": 0.004}, "electrons_in_r²SCAN": {"net_spin_μB": 0, "least_gap_within_one_spin_at_the_k_point_eV": 2.65, "energies_of_other_net_spins_above_it_unrelaxed_eV": {"2 μB": 2.15}}, "top_of_the_host's_phonon_bands_in_r²SCAN": "898 cm⁻¹, from the force constants of a perfect cell of 160 sites. Those lack the long-range field of the longest longitudinal optical waves, which may lie higher, or in a gap. Without that field a gap among the optical bands can also close, and a mode in it then isn't listed.", "local_modes": [{"r²SCAN_wavenumber_cm⁻¹": 1501, "degeneracy": 1, "lies": "67% above the host's phonon bands", "motion": "It mainly stretches N#2–N#1.", "shares_of_its_kinetic_energy": {"N#1": 0.5, "N#2": 0.49}, "moves_for_a_longest_of_1": {"N#1": "-0.58 0.18 -0.79", "N#2": "0.55 -0.10 0.82"}, "changes_of_bonds_with_those_moves": {"N#1–N#2": 1.99, "N#2–N#3": -0.29, "N#2–Al#4": -0.44, "N#2–Al#5": 0.63, "N#1–Al#6": -0.63, "N#1–Al#8": -0.68}, "direction_of_N#1's_move": "38° from the c axis", "isotopes_in_r²SCAN": [{"change": "¹⁵N in place of ¹⁴N at N#2 and N#1", "wavenumber_cm⁻¹": 1450, "shift_cm⁻¹": -50.4}], "by_method_cm⁻¹": {"r²SCAN": 1501, "HSE06": 1605, "PBEsol": 1493, "RPBE": 1466}, "methods'_range_as_%_of_their_mean": 9.2}, {"r²SCAN_wavenumber_cm⁻¹": 1197, "degeneracy": 1, "lies": "33% above the host's phonon bands", "motion": "It mainly stretches N#3–N#2.", "shares_of_its_kinetic_energy": {"N#2": 0.6, "N#3": 0.34, "Al#4": 0.03}, "moves_for_a_longest_of_1": {"N#1": "-0.02 -0.14 -0.01", "N#2": "-0.16 0.96 0.24", "N#3": "0.37 -0.65 -0.01", "Al#4": "-0.04 -0.12 -0.08", "Al#5": "-0.02 0.03 -0.03", "Al#7": "-0.05 -0.01 0.01"}, "changes_of_bonds_with_those_moves": {"N#2–N#3": 1.7, "N#2–Al#4": -1.05, "N#2–Al#7": 0.65, "N#2–Al#5": 0.63}, "direction_of_N#2's_move": "76° from the c axis", "isotopes_in_r²SCAN": [{"change": "¹⁵N in place of ¹⁴N at N#2 and N#1", "wavenumber_cm⁻¹": 1173, "shift_cm⁻¹": -23.8}, {"change": "¹⁵N in place of ¹⁴N at N#3", "wavenumber_cm⁻¹": 1184, "shift_cm⁻¹": -12.7}], "by_method_cm⁻¹": {"r²SCAN": 1197, "HSE06": 1250, "PBEsol": 1195, "RPBE": 1178}, "methods'_range_as_%_of_their_mean": 5.9}, {"r²SCAN_wavenumber_cm⁻¹": 1061, "degeneracy": 1, "lies": "18% above the host's phonon bands", "shares_of_its_kinetic_energy": {"N#1": 0.41, "N#3": 0.38, "N#2": 0.11}, "moves_for_a_longest_of_1": {"N#1": "0.37 -0.93 -0.03", "N#2": "0.18 0.35 0.34", "N#3": "-0.72 0.39 -0.50", "Al#4": "-0.02 -0.10 -0.05", "Al#5": "-0.05 0.06 0.04", "Al#6": "-0.03 0.11 -0.03"}, "changes_of_bonds_with_those_moves": {"N#2–N#3": -0.35, "N#2–Al#4": -0.61, "N#2–Al#7": 0.25, "N#2–Al#5": 0.35, "N#1–Al#5": -0.87, "N#1–Al#6": 1.03}, "direction_of_N#1's_move": "88° from the c axis", "isotopes_in_r²SCAN": [{"change": "¹⁵N in place of ¹⁴N at N#2 and N#1", "wavenumber_cm⁻¹": 1042, "shift_cm⁻¹": -19.2}, {"change": "¹⁵N in place of ¹⁴N at N#3", "wavenumber_cm⁻¹": 1047, "shift_cm⁻¹": -14.0}], "by_method_cm⁻¹": {"r²SCAN": 1061, "HSE06": 1069, "PBEsol": 1031, "RPBE": 1032}, "methods'_range_as_%_of_their_mean": 3.6}], "light_atoms_in_r²SCAN": [{"atom": "N#2", "neighbours_Å": {"N#1": 1.252, "N#3": 1.391, "Al#4": 1.812, "Al#7": 2.263, "Al#5": 2.296}, "principal_axes": [{"axis": "0.50 0.17 0.85", "force_constant_eV/Å²": 66.4, "own_wavenumber_cm⁻¹": 1136, "quartiles_cm⁻¹": [480, 1200, 1500]}, {"axis": "-0.30 0.95 -0.01", "force_constant_eV/Å²": 51.1, "own_wavenumber_cm⁻¹": 996, "quartiles_cm⁻¹": [440, 1200, 1200]}, {"axis": "0.82 0.25 -0.52", "force_constant_eV/Å²": 11.0, "own_wavenumber_cm⁻¹": 463, "quartiles_cm⁻¹": [390, 470, 490]}]}, {"atom": "N#1", "neighbours_Å": {"N#2": 1.252, "Al#5": 1.872, "Al#6": 1.897, "Al#8": 2.293}, "principal_axes": [{"axis": "0.59 -0.33 0.74", "force_constant_eV/Å²": 66.6, "own_wavenumber_cm⁻¹": 1137, "quartiles_cm⁻¹": [430, 1060, 1500]}, {"axis": "-0.12 0.86 0.49", "force_constant_eV/Å²": 34.7, "own_wavenumber_cm⁻¹": 821, "quartiles_cm⁻¹": [620, 780, 1060]}, {"axis": "0.80 0.38 -0.47", "force_constant_eV/Å²": 9.68, "own_wavenumber_cm⁻¹": 433, "quartiles_cm⁻¹": [270, 330, 480]}]}], "bonds_by_method_Å": {"N#1–N#2": {"r²SCAN": 1.252, "HSE06": 1.238, "PBEsol": 1.258, "RPBE": 1.264}}, "host_crystal": {"primitive_cell_Å": ["3.1071 0.0000 0.0000", "-1.5536 2.6908 0.0000", "0.0000 0.0000 4.9789"], "supercell_matrices": {"72 sites": [[-3, -1, -1], [3, 1, -1], [0, -3, 1]]}}, "run_times": ["r²SCAN relaxation, force constants and local modes, in VASP, in the small cell (74 atoms): 2,569 s on 16 vCPUs (AMD EPYC).", "HSE06 relaxation and displacements, in VASP, in the small cell (74 atoms): 1,780 s on 16 vCPUs (AMD EPYC).", "PBEsol relaxation and displacements, in VASP, in the small cell (74 atoms): 158 s on 16 vCPUs (Intel Xeon).", "RPBE relaxation and displacements, in VASP, in the small cell (74 atoms): 200 s on 16 vCPUs (Intel Xeon).", "r²SCAN single point at another spin, in VASP, in the small cell (74 atoms): 186 s on 16 vCPUs (AMD EPYC)."]}